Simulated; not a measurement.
{"material": "F-43m ZrCoBi(110) on Pm-3m Sr₃BiN(110)", "family": "junctions of semiconductors and insulators", "design": {"substrate": "Sr3BiN", "film": "ZrCoBi", "fit": 1}, "method": "One abrupt interface between two stoichiometric slabs in vacuum, at 0 K, with the film strained to the substrate. Indices are on the axes of each space group's standard setting. Each crystal was relaxed beforehand in r²SCAN+rVV10 in VASP. The learned potential PET-MAD ranked its faces and endings, and with D3 chose the arrangement, and but for magnetic metals and some other magnets set the film's thinning and inner displacements and each slab's far face, which DFT holds as they are. r²SCAN+rVV10 in our DFT code (PAW, 480 eV, dipole correction) relaxed up to 6 Å on each side of the interface, and the same atoms of each slab alone, for up to three pairs of endings. The values are those of the pair with the highest work of separation less the cost of its two cuts, which is the potential's less what the bare slabs gain in DFT. Band edges are those of the unstrained bulk crystals in HSE06, plus any spin–orbit shift, lined up by the atoms' potentials in each slab's middle, and followed to the interface along any field there. The spin–orbit shifts of Sr₃BiN and ZrCoBi are HSE06's own, on that build. They're how far the whole zone's edges move, against the mean potential, when the coupling is turned on.", "check_against_measurements": {"summary": "The valence offsets were compared with published measurements on 103 pairs, whatever face was measured, and the conduction offsets on 40, many of them derived from measured gaps. They were 0.91 and 0.93 eV off (root mean square). Half of the valence offsets were within 0.38 eV, but 19 missed by over 1 eV, and the worst by 3.9 eV. Sorted afterwards, those with a face that is said to be made neutral by a partly filled plane, or with a warning of a field, did no better than predicting no change, and those with a gap of over 6 eV were about 1.2 eV off. The work and the dipole are unchecked. About a fifth of the library was added after this comparison: most of its magnets, ordered alloys and semimetals, every crystal of over 24 atoms, and those with Pr, Nd or a noble gas.", "properties": {"valence offset": {"bar": "missed, with a mean error in a change of 0.92 eV, against a bar of 0.35 and 1.76 for predicting no change", "least_change_taken_as_resolved": "0.95 eV"}, "conduction offset": {"bar": "missed, with a mean error in a change of 0.70 eV, against a bar of 0.35 and 1.42 for predicting no change", "least_change_taken_as_resolved": "0.95 eV"}}}, "known_limit": "Our DFT code often warns that a k-mesh, which is shifted off Γ, lacks the crystal's symmetry. For 107 bulk crystals with that warning, the HSE06 gaps were within 0.1 eV of VASP's. Its effect on the slabs is untested.", "warnings": ["Nothing tests how far the two crystals would react in time, or whether this interface could be grown. Other faces, endings or oxygen contents can give very different values."], "caution": "Some of these results are doubtful; see the notes after them.", "substrate": {"formula": "Sr3BiN", "space_group": "Pm-3m", "lattice_lengths_A": [5.209, 5.209, 5.209], "face": "(110)", "cells_in_the_ending": 1, "outer_planes_before_relaxing": "Sr, SrBiN at 1.8 Å (the cut goes through a plane of Sr₂, and leaves it partly filled, with Sr)", "on_the_relaxed_bare_face": "each element's outermost atom lies at a depth of 0.0 Å for Sr, 1.4 Å for N and 1.5 Å for Bi", "hse06_gap_eV": 0.58, "r2scan_rvv10_gap_without_spin_orbit_coupling_eV": 0.55, "spin_orbit_coupling_included": true, "bare_ionisation_energy_eV": 1.77, "bare_electron_affinity_eV": 1.19}, "film": {"formula": "ZrCoBi", "space_group": "F-43m", "lattice_lengths_A": [6.167, 6.167, 6.167], "face": "(110)", "cells_in_the_ending": 1, "outer_planes_before_relaxing": "ZrCoBi, ZrCoBi at 2.2 Å", "on_the_relaxed_bare_face": "each element's outermost atom lies at a depth of 0.0 Å for Bi, 0.4 Å for Zr and 0.5 Å for Co", "note": "The lattice lengths are the unstrained crystal's, and the bare levels the strained film's.", "hse06_gap_eV": 1.25, "r2scan_rvv10_gap_without_spin_orbit_coupling_eV": 1.14, "spin_orbit_coupling_included": true, "bare_ionisation_energy_eV": 4.43, "bare_electron_affinity_eV": 3.18}, "fit": "3 cells of ZrCoBi(110) on 2 of Sr₃BiN(110), with [1-1-2] along [1-10], in 76.7 Å² and 159 atoms; the film is strained by −2.5% and −2.5% in the plane and +2.2% along its normal", "values": {"valence_offset_eV": -0.52, "conduction_offset_eV": 0.15, "work_of_separation_J_per_m2": 1.17, "shortest_distance_across_A": 1.95, "interface_dipole_eV": 2.14, "alignment": "straddling (type I), with the lower conduction edge in Sr₃BiN and the higher valence edge in Sr₃BiN"}, "standard_errors": {}, "definitions": {"valence_offset_eV": "The film's valence edge less the substrate's.", "conduction_offset_eV": "The film's conduction edge less the substrate's.", "work_of_separation_J_per_m2": "The energy to part the interface into two relaxed slabs, with the film still strained.", "shortest_distance_across_A": "The shortest distance between an atom of the substrate and one of the film.", "interface_dipole_eV": "How far joining raises the film's levels against the substrate's, from where a common vacuum level puts them."}, "search": ["the learned potential PET-MAD, with D3's dispersion, relaxed 32 placings, and has a work of separation of 1.30 J/m² for this one", "Sr₃BiN ends, before relaxing and in one cell of its face, in Sr, SrBiN at 1.8 Å (the cut goes through a plane of Sr₂, and leaves it partly filled, with Sr)", "ZrCoBi ends, before relaxing and in one cell of its face, in ZrCoBi, ZrCoBi at 2.2 Å"], "other_endings": [], "bonding": "shortest distance across 1.95 Å (Zr–N, the film's atom first); contacts within 1.17 times their covalent radii and 0.7 Å of both atoms' shortest: Zr–N 1.3 per nm² at 1.95 Å, Co–Sr 3.9 per nm² at 2.86–3.46 Å, Bi–Sr 5.2 per nm² at 3.27–3.92 Å, Zr–Sr 1.3 per nm² at 4.13 Å", "structure": {"cell_A": [[0.0, 7.367, 0.0], [-10.418, 0.0, 0.0], [0.0, 0.0, 60.48]], "symbols": "Sr Sr Bi N Sr Sr Sr Bi N Sr Sr Sr Bi N Sr Sr Sr Bi N Sr Sr Sr Bi N Sr Sr Sr Bi N Sr Sr Sr Bi N Sr Sr Sr Bi N Sr Sr Sr Bi N Sr Sr Sr Bi N Sr Sr Sr Bi N Sr Sr Sr Bi N Sr Zr Co Bi Zr Co Bi Zr Co Bi Zr Co Bi Zr Co Bi Zr Co Bi Zr Co Bi Zr Co Bi Zr Co Bi Zr Co Bi Zr Co Bi Zr Co Bi Zr Co Bi Zr Co Bi Zr Co Bi Zr Co Bi Zr Co Bi Zr Co Bi Zr Co Bi Zr Co Bi Zr Co Bi Zr Co Bi Zr Co Bi Zr Co Bi Zr Co Bi Zr Co Bi Zr Co Bi Zr Co Bi Zr Co Bi Zr Co Bi Zr Co Bi Zr Co Bi Zr Co Bi", "substrate_atoms": 60, "positions_from_the_learned_potential_A": [[-2.6, 2.09, 7.07], [-5.21, 7.15, 8.39], [-5.21, 3.57, 8.6], [-2.61, 0.22, 8.46], [-2.6, 5.4, 10.13], [-2.6, 1.71, 10.48], [-5.21, 3.68, 12.16], [-5.21, 0.0, 12.16], [-2.6, 3.68, 12.16], [-2.6, 1.84, 14.0], [-2.6, 5.53, 14.0], [-5.21, 0.0, 15.84], [-5.21, 3.68, 15.84], [-2.6, 0.0, 15.84], [-2.6, 5.53, 17.68], [-2.6, 1.84, 17.68], [-5.21, 3.68, 19.52], [-5.21, 0.0, 19.52], [-2.6, 3.68, 19.52], [-2.6, 1.84, 21.36], [-2.6, 5.53, 21.36], [-5.14, 0.03, 23.2], [-5.26, 3.66, 23.16], [-2.6, 7.35, 23.14], [-2.59, 5.35, 24.99], [-2.59, 1.83, 25.28], [-4.97, 3.28, 27.87], [-5.25, 7.37, 26.63], [-2.61, 3.84, 27.0], [-2.68, 6.02, 28.25], [-7.81, 2.09, 7.07], [-10.42, 7.15, 8.39], [-10.42, 3.57, 8.6], [-7.82, 0.22, 8.46], [-7.81, 5.4, 10.13], [-7.81, 1.71, 10.48], [0.0, 3.68, 12.16], [0.0, 0.0, 12.16], [-7.81, 3.68, 12.16], [-7.81, 1.84, 14.0], [-7.81, 5.53, 14.0], [0.0, 0.0, 15.84], [0.0, 3.68, 15.84], [-7.81, 0.0, 15.84], [-7.81, 5.53, 17.68], [-7.81, 1.84, 17.68], [0.0, 3.68, 19.52], [0.0, 0.0, 19.52], [-7.81, 3.68, 19.52], [-7.81, 1.84, 21.36], [-7.81, 5.53, 21.36], [-0.06, 0.01, 23.19], [-10.38, 3.65, 23.16], [-7.82, 7.34, 23.27], [-7.8, 5.53, 24.91], [-7.82, 1.69, 25.05], [-0.19, 3.27, 27.88], [-10.4, 7.27, 26.64], [-7.7, 3.83, 28.5], [-7.83, 6.37, 28.54], [-0.51, 5.92, 53.02], [-10.04, 3.48, 52.95], [-9.21, 0.98, 53.41], [-0.48, 2.27, 51.02], [-10.05, 7.16, 50.96], [-9.16, 4.72, 50.86], [-0.5, 5.93, 48.69], [-10.04, 3.49, 48.69], [-9.19, 1.0, 48.75], [-0.49, 2.26, 46.5], [-10.03, 7.18, 46.5], [-2.24, 7.15, 46.5], [-7.44, 3.49, 44.28], [-10.03, 3.49, 44.28], [-9.18, 1.01, 44.28], [-0.49, 2.26, 42.05], [-10.03, 7.18, 42.05], [-2.24, 7.15, 42.05], [-0.49, 5.94, 39.82], [-10.03, 3.49, 39.82], [-9.18, 1.01, 39.82], [-0.49, 2.26, 37.59], [-10.03, 7.18, 37.59], [-2.24, 7.15, 37.59], [-0.47, 5.92, 35.38], [-10.03, 3.49, 35.38], [-9.18, 1.01, 35.36], [-0.53, 2.27, 33.11], [-10.05, 7.13, 33.2], [-2.24, 7.17, 33.27], [-0.55, 5.87, 31.15], [-10.17, 3.5, 31.04], [-9.31, 0.95, 30.86], [-3.98, 1.01, 53.02], [-3.1, 5.94, 52.95], [-2.26, 3.43, 53.41], [-3.95, 4.73, 51.02], [-3.1, 2.24, 50.96], [-2.22, 7.18, 50.86], [-3.97, 1.02, 48.69], [-3.09, 5.94, 48.69], [-2.24, 3.46, 48.75], [-3.96, 4.71, 46.5], [-3.09, 2.27, 46.5], [-5.71, 2.24, 46.5], [-0.49, 5.94, 44.28], [-3.09, 5.95, 44.28], [-2.24, 3.47, 44.28], [-3.96, 4.71, 42.05], [-3.09, 2.27, 42.05], [-5.71, 2.24, 42.05], [-3.96, 1.03, 39.82], [-3.09, 5.95, 39.82], [-2.24, 3.47, 39.82], [-3.96, 4.71, 37.59], [-3.09, 2.27, 37.59], [-5.71, 2.24, 37.59], [-4.0, 1.05, 35.38], [-3.1, 5.94, 35.43], [-2.23, 3.46, 35.38], [-3.96, 4.69, 33.19], [-3.14, 2.24, 33.18], [-5.79, 2.28, 33.11], [-4.03, 0.92, 31.11], [-3.06, 5.92, 31.14], [-2.37, 3.39, 30.74], [-7.46, 3.46, 53.02], [-6.57, 1.03, 52.95], [-5.73, 5.89, 53.41], [-7.43, 7.18, 51.02], [-6.58, 4.7, 50.96], [-5.69, 2.27, 50.86], [-7.44, 3.47, 48.69], [-6.56, 1.03, 48.69], [-5.72, 5.91, 48.75], [-7.44, 7.17, 46.5], [-6.56, 4.72, 46.5], [-9.18, 4.7, 46.5], [-3.96, 1.03, 44.28], [-6.56, 1.04, 44.28], [-5.71, 5.92, 44.28], [-7.44, 7.17, 42.05], [-6.56, 4.72, 42.05], [-9.18, 4.7, 42.05], [-7.44, 3.49, 39.82], [-6.56, 1.04, 39.82], [-5.71, 5.92, 39.82], [-7.44, 7.17, 37.59], [-6.56, 4.72, 37.59], [-9.18, 4.7, 37.59], [-7.42, 3.49, 35.38], [-6.56, 1.05, 35.38], [-5.71, 5.94, 35.39], [-7.42, 7.15, 33.08], [-6.53, 4.75, 33.22], [-9.11, 4.64, 33.15], [-7.61, 3.42, 30.4], [-6.59, 0.91, 31.03], [-5.66, 5.78, 30.89]], "relaxed_positions_A": [[-2.6, 2.09, 7.07], [-5.21, 7.15, 8.39], [-5.21, 3.57, 8.6], [-2.61, 0.22, 8.46], [-2.6, 5.4, 10.13], [-2.6, 1.71, 10.48], [-5.21, 3.68, 12.16], [-5.21, 0.0, 12.16], [-2.6, 3.68, 12.16], [-2.6, 1.84, 14.0], [-2.6, 5.53, 14.0], [-5.21, 0.0, 15.84], [-5.21, 3.68, 15.84], [-2.6, 0.0, 15.84], [-2.6, 5.53, 17.68], [-2.6, 1.84, 17.68], [-5.21, 3.68, 19.52], [-5.21, 0.0, 19.52], [-2.6, 3.68, 19.52], [-2.6, 1.84, 21.36], [-2.6, 5.53, 21.36], [-5.16, 0.02, 23.19], [-5.26, 3.65, 23.21], [-2.62, 7.36, 23.18], [-2.6, 5.35, 24.97], [-2.63, 1.8, 25.23], [-4.99, 3.3, 27.82], [-5.28, 7.36, 26.69], [-2.63, 3.86, 27.0], [-2.71, 5.97, 28.28], [-7.81, 2.09, 7.07], [-10.42, 7.15, 8.39], [-10.42, 3.57, 8.6], [-7.82, 0.22, 8.46], [-7.81, 5.4, 10.13], [-7.81, 1.71, 10.48], [0.0, 3.68, 12.16], [0.0, 0.0, 12.16], [-7.81, 3.68, 12.16], [-7.81, 1.84, 14.0], [-7.81, 5.53, 14.0], [0.0, 0.0, 15.84], [0.0, 3.68, 15.84], [-7.81, 0.0, 15.84], [-7.81, 5.53, 17.68], [-7.81, 1.84, 17.68], [0.0, 3.68, 19.52], [0.0, 0.0, 19.52], [-7.81, 3.68, 19.52], [-7.81, 1.84, 21.36], [-7.81, 5.53, 21.36], [-0.07, 0.01, 23.18], [-10.38, 3.63, 23.2], [-7.82, 7.34, 23.29], [-7.82, 5.52, 24.91], [-7.84, 1.67, 25.06], [-0.3, 3.23, 27.83], [-10.45, 7.22, 26.65], [-7.67, 3.81, 28.58], [-7.88, 6.31, 28.54], [-0.49, 5.94, 53.02], [-10.02, 3.5, 52.96], [-9.18, 1.0, 53.41], [-0.46, 2.29, 51.02], [-10.03, 7.18, 50.96], [-9.14, 4.75, 50.86], [-0.47, 5.95, 48.69], [-10.01, 3.51, 48.7], [-9.16, 1.03, 48.75], [-0.47, 2.28, 46.51], [-10.01, 7.2, 46.5], [-2.21, 7.17, 46.5], [-7.41, 3.51, 44.28], [-10.01, 3.52, 44.28], [-9.16, 1.03, 44.28], [-0.47, 2.28, 42.05], [-10.01, 7.2, 42.05], [-2.21, 7.17, 42.05], [-0.47, 5.96, 39.82], [-10.01, 3.52, 39.82], [-9.16, 1.03, 39.82], [-0.47, 2.28, 37.59], [-10.01, 7.2, 37.59], [-2.21, 7.17, 37.59], [-0.45, 5.93, 35.37], [-10.01, 3.52, 35.36], [-9.17, 1.03, 35.34], [-0.48, 2.33, 33.08], [-10.03, 7.14, 33.14], [-2.19, 7.21, 33.24], [-0.52, 5.88, 31.11], [-10.1, 3.5, 31.03], [-9.28, 0.94, 30.79], [-3.96, 1.03, 53.02], [-3.07, 5.96, 52.96], [-2.24, 3.45, 53.41], [-3.93, 4.75, 51.02], [-3.08, 2.27, 50.96], [-2.19, 7.2, 50.86], [-3.95, 1.04, 48.69], [-3.07, 5.97, 48.7], [-2.22, 3.48, 48.75], [-3.94, 4.74, 46.51], [-3.06, 2.29, 46.5], [-5.68, 2.26, 46.5], [-0.47, 5.96, 44.28], [-3.06, 5.97, 44.28], [-2.21, 3.49, 44.28], [-3.94, 4.74, 42.05], [-3.06, 2.29, 42.05], [-5.68, 2.26, 42.05], [-3.94, 1.05, 39.82], [-3.06, 5.97, 39.82], [-2.21, 3.49, 39.82], [-3.94, 4.74, 37.59], [-3.06, 2.29, 37.59], [-5.68, 2.26, 37.59], [-3.97, 1.06, 35.37], [-3.07, 5.96, 35.4], [-2.21, 3.47, 35.37], [-3.9, 4.73, 33.17], [-3.13, 2.25, 33.14], [-5.76, 2.34, 33.12], [-4.02, 0.95, 31.08], [-3.06, 5.93, 31.12], [-2.36, 3.37, 30.72], [-7.43, 3.48, 53.02], [-6.55, 1.05, 52.96], [-5.71, 5.91, 53.41], [-7.4, 7.21, 51.02], [-6.55, 4.72, 50.96], [-5.67, 2.29, 50.86], [-7.42, 3.5, 48.69], [-6.54, 1.06, 48.7], [-5.69, 5.94, 48.75], [-7.41, 7.19, 46.51], [-6.54, 4.74, 46.5], [-9.16, 4.72, 46.5], [-3.94, 1.05, 44.28], [-6.54, 1.06, 44.28], [-5.68, 5.95, 44.28], [-7.41, 7.19, 42.05], [-6.54, 4.74, 42.05], [-9.16, 4.72, 42.05], [-7.41, 3.51, 39.82], [-6.54, 1.06, 39.82], [-5.68, 5.95, 39.82], [-7.41, 7.19, 37.59], [-6.54, 4.74, 37.59], [-9.16, 4.72, 37.59], [-7.41, 3.5, 35.39], [-6.54, 1.07, 35.37], [-5.69, 5.96, 35.38], [-7.38, 7.21, 33.09], [-6.5, 4.77, 33.2], [-9.06, 4.69, 33.15], [-7.58, 3.4, 30.48], [-6.54, 0.96, 31.01], [-5.66, 5.8, 30.89]], "largest_force_eV_per_A": 0.039}, "notes_on_the_results": {"warnings": ["Sr₃BiN's bare levels, and so the dipole, are those of its partly filled plane, and may be far from a real surface's. So may the line-up, where the crystals hardly bond.", "Alone, the slab of ZrCoBi has states deep in its gap, as a face that isn't fully reconstructed does. Its bare levels, the dipole and the work may therefore be far from a real surface's, and so may the line-up where the crystals hardly bond.", "The joined cell has rearranged, moving an atom of N in Sr₃BiN by 1.7 Å, and another search could end elsewhere.", "The comparison with measurements had no search of the whole zone, and took every spin–orbit shift from r²SCAN, so it doesn't test how the edges of Sr₃BiN and ZrCoBi are found here."]}, "run_times": ["structure search with the learned potential PET-MAD and D3 (159 atoms): 336 s on 16 vCPUs (AMD EPYC).", "r²SCAN+rVV10 potentials and edges of a bulk crystal in our DFT code, 2 runs (3 to 5 atoms): 5 to 6 s each on 16 vCPUs (AMD EPYC).", "HSE06 band edges of a bulk crystal in our DFT code, 2 runs (3 to 5 atoms): 6 to 12 s each on 16 vCPUs (AMD EPYC, Intel Xeon).", "r²SCAN+rVV10 relaxation of a slab in our DFT code, 3 runs (60 to 159 atoms): 74 to 663 s each on 16 vCPUs (AMD EPYC, Intel Xeon).", "r²SCAN+rVV10 single point of a slab in our DFT code, 3 runs (60 to 159 atoms): 42 to 431 s each on 16 vCPUs (AMD EPYC).", "HSE06 band edges of Sr₃BiN, at listed points and over the zone, in our DFT code (5 atoms): 8 s on 16 vCPUs (AMD EPYC).", "HSE06 band edges of Sr₃BiN over the zone, without and with spin–orbit coupling, each started from r²SCAN, in our DFT code (5 atoms): 65 s on 16 vCPUs (Intel Xeon).", "HSE06 band edges of ZrCoBi, at listed points and over the zone, in our DFT code (3 atoms): 13 s on 16 vCPUs (AMD EPYC).", "HSE06 band edges of ZrCoBi over the zone, without and with spin–orbit coupling, each started from r²SCAN, in our DFT code (3 atoms): 45 s on 16 vCPUs (Intel Xeon)."]}